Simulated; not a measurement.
{"formula": "Ge3Se2I2", "space_group": "C2/m", "property": "band gap", "method": {"name": "HSE06, without phonons or spin–orbit coupling, but for the values that name the coupling", "program": "dft", "known_error": "In our tests on 150 semiconductors to which it gave 1 to 4 eV, HSE06 missed the measured gap by 0.3 eV on average, and was up to about 1 eV too narrow in ionic ones."}, "notes": ["The change that spin–orbit coupling makes to the gap is from HSE06 made self-consistent with it.", "Coordinates of k are in the reciprocal axes of the conventional cell."], "structure": {"cell": {"a": 13.218, "b": 4.061, "c": 7.563, "beta": 98.97}, "sites": [["Ge", "2a", 0, 0, 0], ["Ge", "4i", 0.2528, 0, 0.7944], ["Se", "4i", 0.3706, 0, 0.096], ["I", "4i", 0.1163, 0, 0.3662]], "relaxed_in": "r²SCAN+rVV10", "starting_structure": "a guess, made by putting other elements into a known structure and scaling its cell"}, "values": {"band_gap_eV": 1.13, "gap_type": "indirect", "valence_top_at": "zone-boundary point k = (1, 0, 0)", "conduction_bottom_at": "zone-boundary point k = (1, 0, −0.5)", "least_direct_gap_eV": 1.17, "least_direct_gap_at": "zone-boundary point k = (1, 0, 0)", "band_gap_with_spin_orbit_eV": 1.1, "gap_type_with_spin_orbit": "indirect, but nearly direct", "least_direct_gap_with_spin_orbit_eV": 1.12}, "ground_state": {"method": "r²SCAN+rVV10", "program": "dft", "energy_above_hull_meV_per_atom": 61, "band_gap_eV": 0.86, "band_gap_with_spin_orbit_eV": 0.81, "magnetic_order": "none"}, "run_times": {"this_property": ["HSE06 single point with band energies, 2 runs (7 atoms): 10 s (16 k-points, bands at 2 k-points) and 36 s (80 k-points, bands at 5 k-points) on 16 vCPUs (Intel Xeon).", "HSE06+SOC single point with band energies (7 atoms, 16 k-points, bands at 2 k-points): 68 s on 16 vCPUs (Intel Xeon).", "Together these used 30 vCPU-minutes."]}}